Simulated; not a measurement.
{"film": "amorphous Ga₂O₃", "defect": "an oxygen vacancy", "series": "Oxygen vacancies in amorphous Ga₂O₃, from site to site", "method": "Plane-wave PAW DFT in our DFT code, at the one k-point (¼, ¼, ¼) and at the film's own fixed lattice. r²SCAN found the structures, with the middle of a smooth cutoff at 330 eV in the searches and then at 540 eV. HSE06, DD-PBE0 and HISS are single points at those structures, at 510 eV. DD-PBE0 has 1/ε∞ = 0.307 of exact exchange, by the film's calculated ε∞, and HISS is a double range-separated hybrid. An even number of electrons was relaxed without spin, and then tested for a lower magnetic state in r²SCAN, but in the hybrids only at saddles with a narrow gap. \"HSE06, relaxed\" is no single point, but has each structure converged again in HSE06. At each charge DFT relaxed starting structures about the site, and for a full shell that stayed there a learned potential proposed more. The lowest form at the site was taken, which needn't be the lowest in the cell. Where hops were searched, it then settled, step by step, into any lower minimum that it reaches with its electrons kept, either over less than 0.2 eV or, if that minimum is no hop away, by a way no higher than its lowest hop. Values are for the settled form unless they say otherwise. A vacancy lies at that O site of the perfect film which is left over when all O are matched to those by the least movement, so it can move while trapped electrons stay on some of the same metals. An ionised one often settles at another site, and its main level then includes that move. Annealing, which wasn't done, would let an ionised one find lower sites and the glass close up further about it, and so raise its levels. A hop moves an O or H by over 1.5 Å to another site, or changes what an H is bonded to. It keeps any trapped electrons at every minimum and saddle on its way, and in r²SCAN has a barrier back of at least 0.15 eV. Its barrier is r²SCAN's highest saddle over the start, with no zero-point energy or correction for images. Where it has several, those within 0.1 eV of that one were tested too, and some lower ones, as where its prefactor is large. Its rate adds the waiting time over any of them that lengthens the wait by a quarter or more in some method. An untested one may still be the slowest. A rate is along that one way, and counts no time in any minimum but the start. A hop's end may fall further. A single hop may be undone, so these aren't the activation energies of diffusion. Climbing-image nudged elastic bands (NEBs) ran towards the likeliest neighbouring minima. A saddle was sought at each hump, and any that converged was relaxed down both sides, until saddles, or NEBs with no hump, joined the two ends, or a few rounds had run. The lowest hops found are given, with each sort of end in turn. Rates are from harmonic transition-state theory with quantum modes and no thermal expansion, times Skodje and Truhlar's tunnelling factor for a parabolic barrier. A prefactor is one saddle's rate divided by exp(−barrier/kT), so it includes the zero-point energy, which the barrier leaves out. Every method's rate has r²SCAN's prefactor, in which any other mode within 15 cm⁻¹ of zero counts as 15. The modes are the whole cell's, at the lower cutoff. Structures and charges are r²SCAN's. In, Ga and Zn count as bonded to O within 2.65, 2.35 and 2.5 Å, and to H within 2.45, 2.2 and 2.25. A bond to O is broken or made if it passes that by 0.15 Å on both sides. Coordinates are in Å from the O, the vacant site, the H or the middle of two H.", "film's_making": "The film is modelled by 8 cubic, periodic and stoichiometric cells of 180 atoms, with no surface and no hydrogen of their own. A learned potential cooled each from a melt, at 10 K/ps from 1,900 to 700 K, at no pressure. r²SCAN relaxed the cells to zero pressure, though a cube keeps a shear stress of about 1 GPa, and aged them: it put a vacancy (neutral, and +2) or a proton at each O, or a hydride beside each metal atom, relaxed, undid that and relaxed again, and kept any form that was over 0.04 eV lower with no O–O or metal–metal bond. A wider search can still find lower ones. A sputtered or ALD film isn't made so, and its structure may differ.", "known_errors": "At 34 sites r²SCAN's search was repeated with twice the effort and another seed. Of their 50 lowest barriers, 37 stayed within 0.05 eV. The rest moved by a median of 24%, and three several-fold, mostly as the defect began in another form. At the full cutoff and with opposite finite differences, 12 hops' r²SCAN prefactors moved by 0.08 of a decade (root mean square; 20%), but the harmonic approximation itself wasn't tested. Converged again in cells eight times as large, in r²SCAN at the lower cutoff, 61 barriers moved by 0.10 eV (root mean square; 12% of their mean), and most where the defect rearranges the film widely. Nine more had saddles whose filled level lay over r²SCAN's conduction edge or within 0.3 eV of it, and at least four of those ionised. Even with their electrons kept at the defect, the nine fell by 25% on average (17% in HSE06 at those structures), and two by over 75%. At the same structures, 31 r²SCAN barriers differed in VASP by 0.05 eV (root mean square; 6%). Against the RPA at the same structures, 36 barriers of defects with H were on average 12% lower in r²SCAN, and 7 to 8% in HSE06 and DD-PBE0, while HISS's scattered by 12%. For 24 of bare vacancies, the root mean square difference was 5% in HSE06 and DD-PBE0, 10% in r²SCAN and 14% in HISS. ", "lab_check": "We found no measured barrier or rate that is known to be this defect's, so these values are unchecked. Models of films' anneals and transistors' drift that were built on like calculations have missed their tests against measurements.", "cell": {"atoms": "Ga72 O108", "side_Å": 12.91, "film's_density_g/cm³": 5.26}, "site": "cell 6, site 112 (Ga3), an O that was chosen at random, apart from its cell's others", "charges": [{"charge": "+2", "start": {"vacant_O_site_in_the_perfect_film,_which_isn't_the_chosen_one": {"its_metals_(and_how_many_O_each_has)": "Ga at 1.83 Å (4 O), Ga at 1.85 Å (4 O), Ga at 2.01 Å (5 O)", "Bader_charge_e": -1.33, "electron's_potential_energy_over_the_mean_at_O_eV": -0.07}}, "search": "27 relaxations at neighbouring places, 132 NEBs and 128 saddles, after pooling with another search in this cell", "hops": [{"hop": "the vacancy moves", "saddles_on_the_way": 2, "film's_change": {"furthest_move": "O by 1.88 Å", "move_over_0.5_Å": "5 O and 5 Ga", "bonds_broken": "5 Ga–O", "bonds_made": "6 Ga–O"}, "saddle": {"its_unstable_mode_moves_most": "O", "moving_O's_metals": "Ga at 1.82 Å (4 O), Ga at 1.82 Å (5 O)", "atoms_within_3.5_Å_of_the_moving_O_xyz": "O 0.00 0.00 0.00; Ga -1.23 0.86 -1.04; Ga 1.33 0.48 1.15; Ga 0.71 -1.49 -1.84; O -0.85 -0.46 -2.30; O 1.20 -1.37 1.77; Ga -0.11 -2.51 1.16; O 0.24 -2.82 -0.62; O 1.95 2.21 0.08; O -0.56 2.39 -1.76; O 0.63 1.50 2.56; O -1.47 2.55 0.75; Ga -1.19 1.88 2.40; Ga 1.25 2.67 -1.54; O -3.15 0.78 -1.09; O -2.17 0.31 2.64; Ga -2.87 -1.09 1.55", "imaginary_wavenumber_cm⁻¹": 97}, "end": {"metals_about_the_emptied_site": "Ga3"}, "end_over_the_start_eV": {"r²SCAN": 0.4, "HSE06": 0.46, "DD-PBE0": 0.48, "HISS": 0.51, "HSE06, relaxed": 0.45}, "barrier_eV": {"r²SCAN": 0.57, "HSE06": 0.59, "DD-PBE0": 0.59, "HISS": 0.59, "HSE06, relaxed": 0.59}, "barrier's_range_across_methods": {"eV": 0.02, "percent_of_their_mean": 3}, "zero-point_change_eV": -0.01, "rates": {"100 °C": {"prefactor_THz": 7.2, "log10_of_the_rate_per_second": {"r²SCAN": 5.1, "HSE06": 4.9, "DD-PBE0": 4.9, "HISS": 4.9, "HSE06, relaxed": 4.9}, "range_in_decades": 0.2}, "250 °C": {"prefactor_THz": 7.5, "log10_of_the_rate_per_second": {"r²SCAN": 7.3, "HSE06": 7.2, "DD-PBE0": 7.2, "HISS": 7.2, "HSE06, relaxed": 7.2}, "range_in_decades": 0.2}, "400 °C": {"prefactor_THz": 7.7, "log10_of_the_rate_per_second": {"r²SCAN": 8.6, "HSE06": 8.5, "DD-PBE0": 8.5, "HISS": 8.5, "HSE06, relaxed": 8.5}, "range_in_decades": 0.1}}}, {"hop": "the vacancy moves", "saddles_on_the_way": 1, "film's_change": {"furthest_move": "O by 1.81 Å", "move_over_0.5_Å": "6 O and 7 Ga", "bonds_broken": "5 Ga–O", "bonds_made": "6 Ga–O"}, "saddle": {"its_unstable_mode_moves_most": "O", "moving_O's_metals": "Ga at 1.86 Å (4 O), Ga at 1.90 Å (5 O), Ga at 2.18 Å (5 O)", "atoms_within_3.5_Å_of_the_moving_O_xyz": "O 0.00 0.00 0.00; Ga -1.04 1.45 0.51; Ga 0.51 -1.64 0.81; Ga -1.73 -0.95 -0.93; O -2.11 0.89 -0.96; O -1.41 -2.19 0.39; O 2.06 -0.85 1.72; O 1.34 -2.46 -0.60; Ga 1.23 1.84 -2.03; O -2.36 1.01 1.85; O 0.33 1.23 2.96; O -1.10 -2.02 -2.30; O -0.73 3.20 0.75", "imaginary_wavenumber_cm⁻¹": 66}, "end": {"metals_about_the_emptied_site": "Ga3"}, "end_over_the_start_eV": {"r²SCAN": 0.15, "HSE06": 0.17, "DD-PBE0": 0.16, "HISS": 0.11, "HSE06, relaxed": 0.17}, "barrier_eV": {"r²SCAN": 0.67, "HSE06": 0.68, "DD-PBE0": 0.67, "HISS": 0.65, "HSE06, relaxed": 0.69}, "barrier's_range_across_methods": {"eV": 0.04, "percent_of_their_mean": 6}, "zero-point_change_eV": 0.0, "rates": {"100 °C": {"prefactor_THz": 3.9, "log10_of_the_rate_per_second": {"r²SCAN": 3.5, "HSE06": 3.4, "DD-PBE0": 3.6, "HISS": 3.9, "HSE06, relaxed": 3.3}, "range_in_decades": 0.5}, "250 °C": {"prefactor_THz": 4.4, "log10_of_the_rate_per_second": {"r²SCAN": 6.2, "HSE06": 6.1, "DD-PBE0": 6.2, "HISS": 6.4, "HSE06, relaxed": 6.0}, "range_in_decades": 0.4}, "400 °C": {"prefactor_THz": 4.6, "log10_of_the_rate_per_second": {"r²SCAN": 7.6, "HSE06": 7.6, "DD-PBE0": 7.7, "HISS": 7.8, "HSE06, relaxed": 7.5}, "range_in_decades": 0.3}}}, {"hop": "the vacancy moves", "saddles_on_the_way": 4, "film's_change": {"furthest_move": "O by 1.51 Å", "move_over_0.5_Å": "9 O and 7 Ga", "bonds_broken": "9 Ga–O", "bonds_made": "11 Ga–O"}, "saddle": {"its_unstable_mode_moves_most": "O", "moving_O's_metals": "Ga at 1.84 Å (4 O), Ga at 2.12 Å (5 O), Ga at 2.23 Å (5 O)", "atoms_within_3.5_Å_of_the_moving_O_xyz": "O 0.00 0.00 0.00; Ga -0.58 0.88 -1.50; Ga -1.74 -0.94 0.78; Ga 2.10 0.49 0.58; Ga -0.41 1.80 1.75; O -1.44 0.33 2.19; O 2.01 -1.34 1.12; O -0.78 2.57 0.16; O 0.03 -0.50 -2.72; Ga 0.74 -2.60 0.59; O 1.44 1.53 1.97; O -0.88 -2.44 1.48; O -2.20 -1.87 -0.88; O -2.45 0.84 -1.84; O 2.57 1.99 -0.67; O 0.23 2.36 -2.35; O 1.24 -2.88 -1.17; Ga 1.54 -1.65 -2.50", "imaginary_wavenumber_cm⁻¹": 64}, "end": {"metals_about_the_emptied_site": "Ga3"}, "end_over_the_start_eV": {"r²SCAN": 1.02, "HSE06": 1.0, "DD-PBE0": 0.97, "HISS": 0.95, "HSE06, relaxed": 1.01}, "barrier_eV": {"r²SCAN": 1.41, "HSE06": 1.63, "DD-PBE0": 1.78, "HISS": 2.05, "HSE06, relaxed": 1.64}, "barrier's_range_across_methods": {"eV": 0.64, "percent_of_their_mean": 38}, "zero-point_change_eV": -0.15, "rates": {"100 °C": {"prefactor_THz": 420.0, "log10_of_the_rate_per_second": {"r²SCAN": -4.4, "HSE06": -7.4, "DD-PBE0": -9.4, "HISS": -13.1, "HSE06, relaxed": -7.5}, "range_in_decades": 8.7}, "250 °C": {"prefactor_THz": 200.0, "log10_of_the_rate_per_second": {"r²SCAN": 0.7, "HSE06": -1.4, "DD-PBE0": -2.8, "HISS": -5.4, "HSE06, relaxed": -1.5}, "range_in_decades": 6.2}, "400 °C": {"prefactor_THz": 150.0, "log10_of_the_rate_per_second": {"r²SCAN": 3.6, "HSE06": 1.9, "DD-PBE0": 0.8, "HISS": -1.2, "HSE06, relaxed": 1.9}, "range_in_decades": 4.8}}}]}, {"charge": "0", "start": {"vacant_O_site_in_the_perfect_film": {"its_metals_(and_how_many_O_each_has)": "Ga at 1.83 Å (4 O), Ga at 1.90 Å (5 O), Ga at 1.93 Å (5 O)", "Bader_charge_e": -1.33, "electron's_potential_energy_over_the_mean_at_O_eV": -0.13}, "trapped_electrons": {"of_the_highest_filled_level": "Ga with 3 O has 21% (and gains 0.76 e), Ga with 4 O has 15% (and gains 0.49 e)", "closest_of_those_metals": "Ga–Ga at 2.53 Å, against 3.44 in the perfect film"}}, "search": "15 relaxations at neighbouring places, 47 NEBs and 42 saddles", "ionising": "It can give electrons to the conduction band. In r²SCAN the lowest such way found has its top 2.11 eV over the start. That is only an upper bound, and has no rate, since the band lies well over its true edge at this k-point.", "hops": [{"hop": "the vacancy moves", "saddles_on_the_way": 3, "film's_change": {"furthest_move": "O by 1.94 Å", "move_over_0.5_Å": "14 O and 5 Ga", "bonds_broken": "9 Ga–O", "bonds_made": "11 Ga–O"}, "saddle": {"its_unstable_mode_moves_most": "O", "moving_O's_metals": "Ga at 1.95 Å (4 O), Ga at 1.98 Å (5 O), Ga at 2.04 Å (5 O), Ga at 2.23 Å (4 O)", "atoms_within_3.5_Å_of_the_moving_O_xyz": "O 0.00 0.00 0.00; Ga 0.60 1.21 1.40; Ga -1.50 -1.14 -0.63; Ga 1.21 -1.61 0.29; Ga -1.58 1.51 0.40; O -0.45 -2.46 0.24; O 1.96 -0.34 1.59; O -0.83 2.21 -1.25; O -2.72 0.01 0.26; O -0.92 -0.98 -2.41; O 1.86 2.03 0.22; O 1.66 -1.63 -1.51; Ga 1.02 2.27 -1.41; Ga 0.84 -0.58 -2.78; O 1.40 1.16 -2.80", "imaginary_wavenumber_cm⁻¹": 89}, "end": {"trapped_electrons": {"of_the_highest_filled_level": "Ga with 4 O has 20% (and gains 0.68 e), Ga with 3 O has 18% (and gains 0.59 e)", "closest_of_those_metals": "Ga–Ga at 2.29 Å, against 2.78 in the perfect film"}, "metals_about_the_emptied_site": "Ga3"}, "end_over_the_start_eV": {"r²SCAN": 1.0, "HSE06": 1.14, "DD-PBE0": 1.23, "HISS": 1.42, "HSE06, relaxed": 1.13}, "barrier_eV": {"r²SCAN": 1.38, "HSE06": 1.51, "DD-PBE0": 1.61, "HISS": 1.89, "HSE06, relaxed": 1.51}, "barrier's_range_across_methods": {"eV": 0.51, "percent_of_their_mean": 32}, "zero-point_change_eV": -0.08, "rates": {"100 °C": {"prefactor_THz": 43.0, "log10_of_the_rate_per_second": {"r²SCAN": -5.0, "HSE06": -6.8, "DD-PBE0": -8.1, "HISS": -11.9, "HSE06, relaxed": -6.8}, "range_in_decades": 6.9}, "250 °C": {"prefactor_THz": 29.0, "log10_of_the_rate_per_second": {"r²SCAN": 0.1, "HSE06": -1.1, "DD-PBE0": -2.0, "HISS": -4.8, "HSE06, relaxed": -1.1}, "range_in_decades": 4.9}, "400 °C": {"prefactor_THz": 24.0, "log10_of_the_rate_per_second": {"r²SCAN": 3.0, "HSE06": 2.0, "DD-PBE0": 1.3, "HISS": -0.8, "HSE06, relaxed": 2.1}, "range_in_decades": 3.8}}}]}], "note_on_the_runs": "A run of rough relaxations has up to four, with the time of all and the steps of the longest.", "run_times": ["rough r²SCAN relaxations of a search, in our DFT code, 12 runs (179 atoms): 131 to 606 s each on 8 vCPUs (AMD EPYC).", "rough r²SCAN bands, with their saddles and descents, in our DFT code, 179 runs (179 atoms): 83 to 2,681 s each on 8 vCPUs (AMD EPYC, AMD EPYC 9755, Intel Xeon).", "rough r²SCAN relaxations of a search, in our DFT code, 4 runs (179 atoms): 231 to 849 s each on 4 vCPUs (AMD EPYC).", "r²SCAN saddle search and single point, in our DFT code, 8 runs (179 atoms): 236 to 3,427 s each on 8 vCPUs (AMD EPYC, AMD EPYC 9755, Intel Xeon).", "a rough r²SCAN saddle and its descents, in our DFT code, 2 runs (179 atoms): 470 to 555 s each on 4 vCPUs (AMD EPYC 9755).", "single points in HSE06, DD-PBE0, HISS, with the search for lower states, in our DFT code, 6 runs (179 atoms): 35 to 46 s each on one H100.", "HSE06 saddle search and single point, in our DFT code, 3 runs (179 atoms): 26 to 32 s each on one H100.", "r²SCAN relaxation and single point, in our DFT code, 4 runs (179 atoms): 161 to 352 s each on 8 vCPUs (AMD EPYC, AMD EPYC 9755).", "HSE06 relaxation and single point, in our DFT code, 3 runs (179 atoms): 20 to 31 s each on one H100.", "the whole cell's rough r²SCAN force constants, by finite differences, in our DFT code, 7 runs (179 atoms): 171 to 229 s each on one H100.", "single points in HSE06, DD-PBE0, HISS, with the search for lower states, in our DFT code, 2 runs (179 atoms): 34 s each on one H200.", "HSE06 saddle search and single point, in our DFT code (179 atoms): 26 s on one H200.", "HSE06 relaxation and single point, in our DFT code (179 atoms): 19 s on one H200.", "the whole cell's rough r²SCAN force constants, by finite differences, in our DFT code, 2 runs (179 atoms): 158 to 163 s each on one H200.", "single points in r²SCAN, HSE06, DD-PBE0, HISS, with the search for lower states, in our DFT code, 5 runs (179 atoms): 40 to 52 s each on one H100."]}